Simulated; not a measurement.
{"formula": "CuPt4Se8", "space_group": "F-43m", "property": "Bader charges", "method": {"name": "r²SCAN, with Bader's analysis of the density", "program": "our DFT code", "known_error": "In our tests on over 100 crystals, our DFT code's and VASP's mean charges of an element differed by 0.01 e in the median, and by about 0.3 e at most, in perchlorates, where our DFT code's match a calculation with all the electrons."}, "notes": ["Sites are numbered by element in the order of the structure's list, and are given only where an element's atoms differ by 0.05 e or more.", "A Bader charge is not an oxidation state: in a salt it's usually smaller, and in an alloy it also counts how the atoms share the space.", "Our own script averages the atoms' charges, and gives any maximum of the density on a bond between two like atoms of a non-metal or metalloid to those atoms.", "Electrons between the atoms, as in an electride, count as an atom's unless the density has a maximum there.", "The values leave out spin–orbit coupling."], "structure": {"cell": {"a": 10.453}, "sites": [["Cu", "4a", 0, 0, 0], ["Pt", "16e", 0.3772, 0.3772, 0.3772], ["Se", "16e", 0.1341, 0.1341, 0.1341], ["Se", "16e", 0.6161, 0.6161, 0.6161]], "relaxed_in": "r²SCAN", "starting_structure": "a guess, made by putting other elements into a known structure and scaling its cell"}, "values": {"mean_charges_e": {"Cu": 0.43, "Pt": 0.19, "Se": -0.15}, "charges_of_unlike_sites_e": {"Se1": -0.22, "Se2": -0.07}, "mean_basin_volumes_Å3": {"Cu": 16.5, "Pt": 17.7, "Se": 24.8}}, "ground_state": {"method": "r²SCAN", "program": "our DFT code", "energy_above_hull_meV_per_atom": 22, "magnetic_order": "none"}, "notes_on_the_results": {"notes": ["The remaining notes are on the crystal's structure and ground state.", "The ground state's Fermi level lies about 0.6 eV above a gap of about 0.3 eV, with 1 electron between them for every 13 atoms."]}, "run_times": {"this_property": ["Our DFT code, r²SCAN single point with Bader charges (13 atoms, 7×7×7 k-mesh): 45 s on 4 vCPUs (Intel Xeon)."]}}